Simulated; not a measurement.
{"formula": "RaPdCl5", "space_group": "Immm", "property": "a calculation that gave no result", "of": {"calculation": "the peeling of one layer"}, "method": {"name": "the peeling of one layer, for the crystal as relaxed in r²SCAN+rVV10", "program": "The DFT code for the ground state"}, "notes": ["The remaining notes are on the crystal's structure and ground state.", "Nearly all the compounds of Ra from which the hull is built are copies of like elements' compounds, so a missing competing phase is likelier than usual.", "r²SCAN+rVV10 can choose the wrong magnetic order, or give one to a crystal that really has none."], "caution": "The crystal's structure or ground state is in some doubt; see the notes after the results.", "structure": {"cell": {"a": 5.065, "b": 6.687, "c": 10.776}, "sites": [["Ra", "2a", 0, 0, 0], ["Pd", "2c", 0.5, 0.5, 0], ["Cl", "2d", 0.5, 0, 0.5], ["Cl", "8l", 0, 0.2509, 0.3516]], "relaxed_in": "r²SCAN+rVV10", "starting_structure": "a guess, made by putting other elements into another crystal's structure, with its cell estimated from like compounds, by learned potentials and a fit to DFT's volumes"}, "ground_state": {"method": "r²SCAN+rVV10", "program": "dft", "energy_above_hull_meV_per_atom": 0, "magnetic_order": "antiferromagnetic"}, "notes_on_the_results": {"notes": ["One of the crystal's layers was to be taken out into vacuum, but on the k-points that this needs, the crystal's electrons seem to have settled in another state than in its relaxation.", "The remaining notes are on the crystal's structure and ground state.", "In r²SCAN+rVV10, a gap as narrow as this crystal's is often half the real one, or less."]}, "run_times": {"this_calculation": ["r²SCAN+rVV10 single point, 4 runs (14 atoms, 105 k-points, spin-polarised): 60 s to 2.2 min each on 16 vCPUs, summing to 5.9 min."]}}